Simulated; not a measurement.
{"property": "segregation of a dopant, solute or vacancy to a planar fault", "host": "W", "host_structure": "bcc", "fault": "top of the slip by 1/2[1 1 -1] on (1 1 2)", "guest": "S on a site of W", "series": ["Guests on sites of W at the top of the slip by 1/2[1 1 -1] on (1 1 2) in bcc W"], "definition": "A segregation energy is that of the cell with the guest at a site, less that with it at the reference, 11.1 Å from the fault's middle. A negative one means that the fault binds the guest. The crystal has slipped by 0.43 of the vector, where its energy is highest, so a negative one lowers the barrier to slip.", "method": "r²SCAN, with plane waves and PAW, in a fixed periodic cell of 102 sites, in which the faults lie 22 Å apart and the guest 9.0 Å from its images. The learned potential PET-MAD, which knows no charge, relaxed 15 starts, with the guest or its neighbours pushed off each site. r²SCAN relaxed every atom, from each ideal site and from a form off it, keeping each start's symmetry, with each atomic plane's centre held sideways. The plane waves faded out smoothly about a cutoff of 330 eV, with Gaussian smearing of 0.2 eV, and energies are taken to zero width. It was relaxed on 4×4×1 k-points, and its energy is on 7×7×2. The DFT code's search for lower electronic states ran on each final structure, on the coarser mesh, and included magnetic ones. PBEsol and RPBE repeated the main sites as single points on r²SCAN's structures, at 330 and 330 eV. The structures were scaled by 0.995 for PBEsol and 1.009 for RPBE, which brings the pure host to that functional's own volume. There is no spin–orbit coupling, and no vibration or temperature. Neighbours are listed out to 3.35 Å, or to 1.22 times the nearest one's distance if that is more.", "known_errors": "These segregation energies haven't been checked against measurements. Wider or longer cells, or denser k-meshes, moved the energies of ten substitutional solutes in nonmagnetic elemental metals by 0.005 eV (5%) on average, and at most by 0.02. Larger cells weren't tried in compounds. A search with three times the starts and no symmetry changed one of 13 cases drawn at random, none of them an interstitial, by over 0.01 eV. That was Ni in TiN, by 0.06, which can leave its site in several directions. A metal's expansion is an estimate, corrected by the finer mesh's stress and a guessed stiffness, and can differ by 0.05 Å from its relaxed structure's.", "doubts": ["Some of these results are doubtful; see the notes after them."], "segregation_energy_on_the_site_nearest_the_fault's_middle_eV": {"r2SCAN": -2.014, "PBEsol": -1.724, "RPBE": -1.678}, "agreement": "The methods agree on the sign. They span 0.336, or 19% of their mean size.", "sites": [{"height_ang": -0.75, "segregation_energy_eV": {"r2SCAN": -2.014, "PBEsol": -1.724, "RPBE": -1.678}, "r2SCAN": {"without_the_guest": {"neighbours_ang": "2 W at 2.713, 5 W at 2.743, 1 W at 2.869, 3 W at 3.168", "bader_charge_e": -0.03}, "neighbours_ang": "1 W at 2.428, 1 W at 2.525, 2 W at 2.550, 2 W at 2.721, 1 W at 2.847, 2 W at 3.132, 2 W at 3.266", "move_off_the_site_ang": 0.37, "bader_charge_e": -1.08, "segregation_on_the_coarser_mesh_eV": -2.053}}, {"height_ang": -2.04, "segregation_energy_eV": {"r2SCAN": -0.867, "PBEsol": -0.614, "RPBE": -0.685}, "r2SCAN": {"without_the_guest": {"neighbours_ang": "1 W at 2.736, 4 W at 2.743, 2 W at 2.747, 1 W at 2.869, 1 W at 3.162, 4 W at 3.169", "bader_charge_e": 0.03}, "neighbours_ang": "1 W at 2.362, 1 W at 2.535, 2 W at 2.540, 1 W at 2.744, 2 W at 2.872, 1 W at 3.148, 1 W at 3.153, 1 W at 3.200", "move_off_the_site_ang": 0.83, "bader_charge_e": -1.04, "segregation_on_the_coarser_mesh_eV": -0.892}}, {"height_ang": -3.34, "segregation_energy_eV": {"r2SCAN": -0.147}, "r2SCAN": {"without_the_guest": {"neighbours_ang": "1 W at 2.732, 2 W at 2.738, 5 W at 2.745, 1 W at 3.158, 2 W at 3.163, 3 W at 3.170", "bader_charge_e": 0.01}, "neighbours_ang": "1 W at 2.386, 1 W at 2.466, 1 W at 2.473, 1 W at 2.499, 1 W at 2.721, 1 W at 3.070, 1 W at 3.095, 1 W at 3.101, 2 W at 3.180, 1 W at 3.186, 1 W at 3.316, 1 W at 3.321", "move_off_the_site_ang": 0.56, "bader_charge_e": -1.01, "segregation_on_the_coarser_mesh_eV": -0.216}}, {"height_ang": -9.8, "segregation_energy_eV": {"r2SCAN": -0.003}, "r2SCAN": {"without_the_guest": {"neighbours_ang": "8 W at 2.744, 6 W at 3.169", "bader_charge_e": 0.0}, "neighbours_ang": "1 W at 2.440, 2 W at 2.541, 1 W at 2.594, 1 W at 2.823, 1 W at 2.912, 2 W at 2.999, 1 W at 3.088, 2 W at 3.133, 2 W at 3.304", "move_off_the_site_ang": 0.41, "bader_charge_e": -0.97, "segregation_on_the_coarser_mesh_eV": -0.038}}, {"height_ang": -11.09, "role": "the reference", "stands_at_eV": 0.0, "r2SCAN": {"without_the_guest": {"neighbours_ang": "8 W at 2.744, 6 W at 3.169", "bader_charge_e": 0.0}, "neighbours_ang": "1 W at 2.439, 2 W at 2.542, 1 W at 2.601, 1 W at 2.830, 1 W at 2.904, 2 W at 2.995, 1 W at 3.087, 2 W at 3.131, 2 W at 3.304", "move_off_the_site_ang": 0.4, "bader_charge_e": -0.97}}], "relaxation_volume_at_the_reference_from_the_cell's_pressure_r2SCAN_ang3": -1.6, "clean_fault_r2SCAN": {"energy_mJ_per_m2": 2019, "expansion_along_the_normal_ang": 0.19, "volume_for_each_site_ang3": 16.05}, "perfect_crystal_r2SCAN": {"space_group": "Im-3m (229)", "unstrained_cell_to_which_the_indices_refer": {"a_ang": 3.169, "b_ang": 3.169, "c_ang": 3.169, "alpha": 90.0, "beta": 90.0, "gamma": 90.0}, "bulk_modulus_at_fixed_shape_and_sites_GPa": 319}, "structures_r2SCAN": {"about": "The atoms are those nearest the guest, in Å from it, with z along the fault's normal.", "cell_ang": [[0.0, -8.963, 0.0], [8.233, 4.482, 0.0], [0.65, -2.241, 22.181]], "at_a_height_of_-0.75_ang": ["S 0.000 0.000 0.000", "W -2.416 0.002 0.242", "W 1.187 -0.001 -2.229", "W -0.640 -2.239 -1.038", "W -0.635 2.240 -1.039", "W 0.008 2.141 1.680", "W 0.010 -2.143 1.679", "W -1.579 0.001 -2.369", "W 0.937 0.000 2.987", "W 3.126 -0.002 0.227", "W 2.120 2.266 -1.019", "W 2.119 -2.268 -1.022", "W -1.833 0.000 3.069", "W -2.734 -2.238 1.737", "W -2.739 2.239 1.737", "W 2.767 -2.260 1.757", "W 2.767 2.260 1.757", "W -3.392 -2.241 -1.046", "W -3.392 2.240 -1.047", "W 0.282 2.238 -3.603", "W 0.281 -2.238 -3.603", "W 0.381 4.481 0.267", "W 3.943 -0.001 -2.336", "W 3.659 0.001 3.010", "W -2.466 -2.244 -3.625", "W -2.465 2.244 -3.626", "W -0.898 2.240 4.302", "W -0.897 -2.241 4.302", "W -0.630 0.000 -4.908"], "at_the_reference": ["S 0.000 0.000 0.000", "W -1.045 -0.001 2.204", "W 0.803 2.235 0.901", "W 0.803 -2.238 0.901", "W 2.572 -0.001 -0.387", "W 1.729 -0.001 2.241", "W -2.879 -0.001 -0.375", "W -1.045 2.253 -1.674", "W -1.045 -2.254 -1.675", "W 0.795 -0.001 -2.982", "W -1.967 2.262 0.904", "W -1.968 -2.263 0.903", "W 1.709 2.254 -1.707", "W 1.708 -2.257 -1.707", "W -1.953 -0.001 -2.967", "W -0.124 2.243 3.491", "W -0.125 -2.244 3.491", "W 3.536 -2.236 0.908", "W 3.537 2.234 0.908", "W -3.789 -0.001 2.194", "W -0.144 -4.483 -0.389", "W 3.529 -0.002 -2.964", "W -3.781 2.236 -1.679", "W -3.780 -2.237 -1.679", "W -0.129 -2.242 -4.257", "W -0.128 2.240 -4.258", "W 0.789 -0.001 4.797", "W 2.622 2.245 3.500", "W 2.621 -2.247 3.501", "W -2.869 2.239 3.500"]}, "notes_on_the_results": {"doubts": ["The guest lies 0.4 Å off its site at the reference, and not every direction was tried at each site. "]}, "run_times": ["r²SCAN relaxation of the perfect crystal, in the DFT code (1 atoms): 11 s on 8 vCPUs (AMD EPYC).", "r²SCAN single points of the perfect crystal, in the DFT code (17 atoms): 306 s on 8 vCPUs (AMD EPYC).", "r²SCAN relaxations and single points along a slip, in the DFT code, 2 runs (17 atoms): 165 to 1,400 s each on 16 vCPUs (AMD EPYC).", "a search of a guest's sites and forms on the learned potential PET-MAD (102 atoms): 41 s on 16 vCPUs (Intel Xeon).", "r²SCAN runs of the wide cell without a guest, in the DFT code, 2 runs (102 atoms): 192 to 457 s each on 16 vCPUs (AMD EPYC, AMD EPYC 9755).", "r²SCAN relaxation and single point of a guest at one site, in the DFT code, 10 runs (102 atoms): 1,607 to 2,913 s each on 16 vCPUs (AMD EPYC 9755, Intel Xeon 6975P-C, Intel Xeon Platinum 8488C).", "PBEsol search for the perfect crystal's volume, in the DFT code (1 atoms): 5 s on 8 vCPUs (AMD EPYC).", "PBEsol single points on r²SCAN's structures, in the DFT code, 3 runs (102 atoms): 616 to 699 s each on 16 vCPUs (AMD EPYC 9755, Intel Xeon 6975P-C).", "RPBE search for the perfect crystal's volume, in the DFT code (1 atoms): 5 s on 8 vCPUs (AMD EPYC).", "RPBE single points on r²SCAN's structures, in the DFT code, 3 runs (102 atoms): 759 to 900 s each on 16 vCPUs (AMD EPYC 9755, Intel Xeon)."]}